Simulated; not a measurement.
{"film": "amorphous Sn–Zn oxide (Sn:Zn = 1:1)", "defect": "an oxygen vacancy", "series": "Oxygen vacancies in amorphous Sn–Zn oxide (Sn:Zn = 1:1), from site to site", "method": "Plane-wave PAW DFT in our DFT code, at the one k-point (¼, ¼, ¼) and at the film's own fixed lattice. r²SCAN found the structures, with the middle of a smooth cutoff at 330 eV in the searches and then at 540 eV. HSE06, DD-PBE0 and HISS are single points at those structures, at 510 eV. DD-PBE0 has 1/ε∞ = 0.263 of exact exchange, by the film's calculated ε∞, and HISS is a double range-separated hybrid. An even number of electrons was relaxed without spin, and then tested for a lower magnetic state in r²SCAN, but in the hybrids only at saddles with a narrow gap. \"HSE06, relaxed\" is no single point, but has each structure converged again in HSE06. At each charge DFT relaxed starting structures about the site, and for a full shell that stayed there a learned potential proposed more. The lowest form at the site was taken, which needn't be the lowest in the cell. Where hops were searched, it then settled, step by step, into any lower minimum that it reaches with its electrons kept, either over less than 0.2 eV or, if that minimum is no hop away, by a way no higher than its lowest hop. Values are for the settled form unless they say otherwise. A vacancy lies at that O site of the perfect film which is left over when all O are matched to those by the least movement, so it can move while trapped electrons stay on some of the same metals. An ionised one often settles at another site, and its main level then includes that move. Annealing, which wasn't done, would let an ionised one find lower sites and the glass close up further about it, and so raise its levels. Where no other start held two electrons, some moved metals or an O by 1 to 3 Å to make room for them, and how fast such a form arises is unknown. A hop moves an O or H by over 1.5 Å to another site, or changes what an H is bonded to. It keeps any trapped electrons at every minimum and saddle on its way, and in r²SCAN has a barrier back of at least 0.15 eV. Its barrier is r²SCAN's highest saddle over the start, with no zero-point energy or correction for images. Where it has several, those within 0.1 eV of that one were tested too, and some lower ones, as where its prefactor is large. Its rate adds the waiting time over any of them that lengthens the wait by a quarter or more in some method. An untested one may still be the slowest. A rate is along that one way, and counts no time in any minimum but the start. A hop's end may fall further. A single hop may be undone, so these aren't the activation energies of diffusion. Climbing-image nudged elastic bands (NEBs) ran towards the likeliest neighbouring minima. A saddle was sought at each hump, and any that converged was relaxed down both sides, until saddles, or NEBs with no hump, joined the two ends, or a few rounds had run. The lowest hops found are given, with each sort of end in turn. Rates are from harmonic transition-state theory with quantum modes and no thermal expansion, times Skodje and Truhlar's tunnelling factor for a parabolic barrier. A prefactor is one saddle's rate divided by exp(−barrier/kT), so it includes the zero-point energy, which the barrier leaves out. Every method's rate has r²SCAN's prefactor, in which any other mode within 15 cm⁻¹ of zero counts as 15. The modes are the whole cell's, at the lower cutoff. Structures and charges are r²SCAN's. A metal counts as bonded to O and to H within 2.6 and 2.35 Å for Sn and 2.5 and 2.25 Å for Zn. A bond to O is broken or made if it passes that by 0.15 Å on both sides. Coordinates are in Å from the O, the vacant site, the H or the middle of two H.", "film's_making": "The film is modelled by 6 cubic and periodic cells of 155 atoms, with no surface and no hydrogen of their own. They're fully oxidised (Sn at +4, Zn at +2), so no cation dopes them, and they have no carriers. A learned potential cooled each from a melt, at 30 K/ps from 1,900 to 700 K, at no pressure. Its cations began mixed at random, and cells so small can't show whether they would separate. r²SCAN relaxed the cells to zero pressure, though a cube keeps a shear stress, mostly of 1 to 2 GPa, and aged them: it put a vacancy (neutral, and +2) or a proton at each O, or a hydride beside each metal atom, relaxed, undid that and relaxed again, and kept forms that were over 0.04 eV lower with no O–O or metal–metal bond. A wider search can still find lower ones. A sputtered or ALD film isn't made so, and its structure may differ.", "known_errors": "A random sample of defects was repeated, across some tens of amorphous oxides of In or Sn with various other cations. At the same structures, 55 r²SCAN barriers differed in VASP by 0.04 eV (root mean square; 5% of their mean). Against the RPA at the same structures, 227 barriers differed by 14% of their mean in r²SCAN, 8% in HSE06, 7% in DD-PBE0 and 18% in HISS (root mean squares). On average r²SCAN's were 7% lower, and HISS's 7% higher. The following tests are of the same methods in amorphous In–Ga–Zn oxides, and not in this film. At 34 sites r²SCAN's search was repeated with twice the effort and another seed. Of their 50 lowest barriers, 37 stayed within 0.05 eV. The rest moved by a median of 24%, and three several-fold, mostly as the defect began in another form. At the full cutoff and with opposite finite differences, 12 hops' r²SCAN prefactors moved by 0.08 of a decade (root mean square; 20%), but the harmonic approximation itself wasn't tested. Converged again in cells eight times as large, in r²SCAN at the lower cutoff, 61 barriers moved by 0.10 eV (root mean square; 12% of their mean), and most where the defect rearranges the film widely. Nine more had saddles whose filled level lay over r²SCAN's conduction edge or within 0.3 eV of it, and at least four of those ionised. Even with their electrons kept at the defect, the nine fell by 25% on average (17% in HSE06 at those structures), and two by over 75%. ", "lab_check": "Nothing that this method gives for defects in this film has been checked against measurements. Against six measured amorphous oxides with Sn or Mg, HSE06's gaps were on average 31% too narrow, and HISS's and DD-PBE0's 12 and 15% off (root mean squares). What follows is of the same method in oxides of In, Ga and Zn alone. We found no measured barrier or rate that is known to be this defect's, so these values are unchecked. Models of films' anneals and transistors' drift that were built on like calculations have missed their tests against measurements.", "cell": {"atoms": "Sn31 Zn31 O93", "side_Å": 12.39, "film's_density_g/cm³": 6.2}, "site": "cell 2, site 108 (SnZn2), an O that was chosen at random, apart from its cell's others, but its defect then led to a lower form of the cell, in which it needn't be a typical one", "charges": [{"charge": "+2", "start": {"vacant_O_site_in_the_perfect_film,_which_isn't_the_chosen_one": {"its_metals_(and_how_many_O_each_has)": "Zn at 2.03 Å (5 O), Sn at 2.04 Å (6 O), Sn at 2.15 Å (6 O)", "Bader_charge_e": -1.3, "electron's_potential_energy_over_the_mean_at_O_eV": 0.31}}, "search": "20 relaxations at neighbouring places, 36 NEBs and 38 saddles", "hops": [{"hop": "the vacancy moves", "saddles_on_the_way": 3, "film's_change": {"furthest_move": "O by 1.80 Å", "move_over_0.5_Å": "4 O and 3 Zn", "bonds_broken": "4 Zn–O", "bonds_made": "2 Sn–O and 4 Zn–O"}, "saddle": {"its_unstable_mode_moves_most": "O", "moving_O's_metals": "Zn at 1.93 Å (4 O), Sn at 1.93 Å (5 O)", "atoms_within_3.5_Å_of_the_moving_O_xyz": "O 0.00 0.00 0.00; Zn 1.12 1.57 0.10; Sn -1.72 -0.83 0.30; O -2.40 1.24 0.57; O -0.67 -2.54 1.03; O 2.56 0.80 -0.98; Zn -0.45 0.37 -2.84; O 2.03 -2.14 -0.22; Sn 1.25 -2.19 1.69; Zn 2.34 -0.95 -1.81; O 2.30 -0.58 2.09; Sn -1.59 1.43 2.43; O -2.18 -0.73 2.30; O 0.61 1.95 -2.55; O 0.23 3.28 -0.08; O -2.63 -1.94 -1.03", "imaginary_wavenumber_cm⁻¹": 138}, "end": {"metals_about_the_emptied_site": "SnZn2"}, "end_over_the_start_eV": {"r²SCAN": -0.19, "HSE06": -0.26, "DD-PBE0": -0.26, "HISS": -0.26, "HSE06, relaxed": -0.24}, "barrier_eV": {"r²SCAN": 0.41, "HSE06": 0.33, "DD-PBE0": 0.33, "HISS": 0.34, "HSE06, relaxed": 0.35}, "barrier's_range_across_methods": {"eV": 0.08, "percent_of_their_mean": 23}, "zero-point_change_eV": 0.0, "rates": {"100 °C": {"prefactor_THz": 2.7, "log10_of_the_rate_per_second": {"r²SCAN": 6.9, "HSE06": 7.9, "DD-PBE0": 8.0, "HISS": 7.8, "HSE06, relaxed": 7.8}, "range_in_decades": 1.1}, "250 °C": {"prefactor_THz": 2.7, "log10_of_the_rate_per_second": {"r²SCAN": 8.5, "HSE06": 9.2, "DD-PBE0": 9.2, "HISS": 9.2, "HSE06, relaxed": 9.1}, "range_in_decades": 0.8}, "400 °C": {"prefactor_THz": 2.7, "log10_of_the_rate_per_second": {"r²SCAN": 9.4, "HSE06": 9.9, "DD-PBE0": 10.0, "HISS": 9.9, "HSE06, relaxed": 9.8}, "range_in_decades": 0.6}}}, {"hop": "the vacancy moves", "saddles_on_the_way": 3, "film's_change": {"furthest_move": "O by 1.73 Å", "move_over_0.5_Å": "3 O and 4 Zn", "bonds_broken": "5 Zn–O", "bonds_made": "5 Zn–O"}, "saddle": {"its_unstable_mode_moves_most": "O", "moving_O's_metals": "Sn at 1.94 Å (5 O), Zn at 2.02 Å (5 O)", "atoms_within_3.5_Å_of_the_moving_O_xyz": "O 0.00 0.00 0.00; Sn -1.68 0.96 -0.04; Zn 1.74 0.02 1.03; O 2.41 -1.31 -0.19; O -2.48 -1.30 -0.19; Zn 1.02 2.65 0.11; Zn 0.75 0.89 -2.66; O -0.94 2.79 0.20; O 2.53 1.46 -0.50; Sn 1.14 -2.72 -0.64; O 1.49 1.85 1.91; Zn -0.89 -1.98 2.14; Sn -1.86 -1.36 -2.13; O -2.45 0.74 -1.90; O -0.34 -0.64 -3.13; O 0.48 -2.91 1.30; O -0.76 -3.00 -1.36", "imaginary_wavenumber_cm⁻¹": 82}, "end": {"metals_about_the_emptied_site": "SnZn3"}, "end_over_the_start_eV": {"r²SCAN": 0.57, "HSE06": 0.58, "DD-PBE0": 0.58, "HISS": 0.67, "HSE06, relaxed": 0.58}, "barrier_eV": {"r²SCAN": 0.78, "HSE06": 0.77, "DD-PBE0": 0.77, "HISS": 0.81, "HSE06, relaxed": 0.77}, "barrier's_range_across_methods": {"eV": 0.04, "percent_of_their_mean": 5}, "zero-point_change_eV": -0.01, "rates": {"100 °C": {"prefactor_THz": 9.3, "log10_of_the_rate_per_second": {"r²SCAN": 2.4, "HSE06": 2.5, "DD-PBE0": 2.5, "HISS": 2.0, "HSE06, relaxed": 2.6}, "range_in_decades": 0.5}, "250 °C": {"prefactor_THz": 9.4, "log10_of_the_rate_per_second": {"r²SCAN": 5.4, "HSE06": 5.5, "DD-PBE0": 5.5, "HISS": 5.2, "HSE06, relaxed": 5.5}, "range_in_decades": 0.4}, "400 °C": {"prefactor_THz": 9.4, "log10_of_the_rate_per_second": {"r²SCAN": 7.1, "HSE06": 7.2, "DD-PBE0": 7.2, "HISS": 6.9, "HSE06, relaxed": 7.2}, "range_in_decades": 0.3}}}, {"hop": "the vacancy moves", "saddles_on_the_way": 3, "film's_change": {"furthest_move": "O by 2.00 Å", "move_over_0.5_Å": "6 O and 2 Zn", "bonds_broken": "2 Sn–O and 7 Zn–O", "bonds_made": "4 Sn–O and 5 Zn–O"}, "saddle": {"its_unstable_mode_moves_most": "O", "moving_O's_metals": "Zn at 1.98 Å (4 O), Zn at 2.11 Å (5 O), Sn at 2.15 Å (6 O)", "atoms_within_3.5_Å_of_the_moving_O_xyz": "O 0.00 0.00 0.00; Zn -0.60 1.83 -0.45; Zn 1.82 0.40 0.98; Sn -0.67 -1.59 1.29; O -2.11 -1.55 -0.22; Sn -1.34 -1.14 -2.03; O 0.50 -0.58 2.69; O 2.64 -0.96 -0.14; O -2.57 1.70 0.09; O 0.57 2.51 -1.79; O -2.15 -0.53 2.25; Zn -3.13 -0.11 0.56; O 0.31 -3.13 0.57; O -2.18 0.91 -2.42; O 1.87 2.50 1.35", "imaginary_wavenumber_cm⁻¹": 104}, "end": {"metals_about_the_emptied_site": "Sn2Zn2"}, "end_over_the_start_eV": {"r²SCAN": 0.29, "HSE06": 0.2, "DD-PBE0": 0.2, "HISS": 0.24}, "barrier_eV": {"r²SCAN": 0.83, "HSE06": 0.87, "DD-PBE0": 0.88, "HISS": 1.0, "HSE06, relaxed": 0.88}, "barrier's_range_across_methods": {"eV": 0.17, "percent_of_their_mean": 19}, "zero-point_change_eV": -0.03, "rates": {"100 °C": {"prefactor_THz": 18.0, "log10_of_the_rate_per_second": {"r²SCAN": 2.0, "HSE06": 1.5, "DD-PBE0": 1.4, "HISS": -0.2, "HSE06, relaxed": 1.4}, "range_in_decades": 2.2}, "250 °C": {"prefactor_THz": 16.0, "log10_of_the_rate_per_second": {"r²SCAN": 5.2, "HSE06": 4.8, "DD-PBE0": 4.7, "HISS": 3.6, "HSE06, relaxed": 4.7}, "range_in_decades": 1.6}, "400 °C": {"prefactor_THz": 15.0, "log10_of_the_rate_per_second": {"r²SCAN": 7.0, "HSE06": 6.7, "DD-PBE0": 6.6, "HISS": 5.7, "HSE06, relaxed": 6.6}, "range_in_decades": 1.2}}, "notes": ["At the end, relaxing in HSE06 led to another structure, with a move of 0.9 Å, so that has no value."]}]}, {"charge": "0", "start": {"vacant_O_site_in_the_perfect_film": {"its_metals_(and_how_many_O_each_has)": "Zn at 1.93 Å (5 O), Zn at 1.96 Å (5 O), Sn at 1.96 Å (5 O)", "Bader_charge_e": -1.23, "electron's_potential_energy_over_the_mean_at_O_eV": 0.57}, "trapped_electrons": {"of_the_highest_filled_level": "Sn with 4 O has 29% (and gains 0.95 e)"}}, "search": "14 relaxations at neighbouring places, 12 NEBs and 17 saddles", "ionising": "It can give electrons to the conduction band. In r²SCAN the lowest such way found has its top 0.42 eV over the start. That is only an upper bound, and has no rate, since the band lies well over its true edge at this k-point. That way is lower than any hop that was found at this charge, so in r²SCAN it would probably ionise first.", "hops": [{"hop": "the vacancy moves", "saddles_on_the_way": 2, "film's_change": {"furthest_move": "O by 3.87 Å", "move_over_0.5_Å": "2 O, 1 Zn and 1 Sn", "bonds_broken": "3 Sn–O and 3 Zn–O", "bonds_made": "1 Sn–O and 3 Zn–O"}, "saddle": {"its_unstable_mode_moves_most": "O", "moving_O's_metals": "Sn at 2.00 Å (5 O), Sn at 2.12 Å (5 O), Zn at 2.35 Å (5 O)", "atoms_within_3.5_Å_of_the_moving_O_xyz": "O 0.00 0.00 0.00; Sn -1.67 0.07 -1.10; Sn -0.74 -0.18 1.98; Zn 1.83 -1.11 0.95; O -2.45 0.10 0.79; O 2.34 0.81 0.87; O -1.55 -2.01 -1.36; O -0.58 1.99 2.12; O 1.04 -2.83 0.06; O 1.85 1.28 -2.15; O -0.91 0.23 -3.01; Zn 1.51 2.15 1.93; Sn 3.35 0.59 -0.83", "imaginary_wavenumber_cm⁻¹": 112}, "end": {"trapped_electrons": {"of_the_highest_filled_level": "Sn with 4 O has 21% (and gains 0.97 e), Zn with 4 O has 10% (and gains 0.19 e)", "closest_of_those_metals": "Sn–Zn at 2.75 Å, against 3.48 in the perfect film"}, "metals_about_the_emptied_site": "Sn2Zn"}, "end_over_the_start_eV": {"r²SCAN": 0.23, "HSE06": 0.29, "DD-PBE0": 0.28, "HISS": 0.29, "HSE06, relaxed": 0.29}, "barrier_eV": {"r²SCAN": 1.87, "HSE06": 2.2, "DD-PBE0": 2.28, "HISS": 2.67, "HSE06, relaxed": 2.21}, "barrier's_range_across_methods": {"eV": 0.8, "percent_of_their_mean": 35}, "zero-point_change_eV": -0.07, "rates": {"100 °C": {"prefactor_THz": 32.0, "log10_of_the_rate_per_second": {"DD-PBE0": -17.3, "HISS": -22.5}, "range_in_decades": 5.2}, "250 °C": {"prefactor_THz": 23.0, "log10_of_the_rate_per_second": {"DD-PBE0": -8.6, "HISS": -12.3}, "range_in_decades": 3.7}, "400 °C": {"prefactor_THz": 21.0, "log10_of_the_rate_per_second": {"DD-PBE0": -3.8, "HISS": -6.7}, "range_in_decades": 2.9}}, "notes": ["At the saddle, in r²SCAN, HSE06 and relaxed HSE06, the highest filled level lies over the conduction edge or within 0.3 eV of it, so in a larger cell the band may take its electrons."]}], "notes": ["The search went on past any minimum in which its electrons stayed on the same two metals, or in the same lone pair of a Sn, Sb or Ge, and counted that as its own site.", "At the start, in r²SCAN, the highest filled level lies over the conduction edge or within 0.3 eV of it, so in a larger cell the band may take its electrons."]}], "note_on_the_runs": "A run of rough relaxations has up to four, with the time of all and the steps of the longest.", "run_times": ["rough r²SCAN relaxations of a search, in our DFT code, 12 runs (154 atoms): 170 to 1,418 s each on 4 vCPUs (AMD EPYC, Intel Xeon).", "rough r²SCAN bands, with their saddles and descents, in our DFT code, 48 runs (154 atoms): 136 to 4,100 s each on 4 vCPUs (AMD EPYC, Intel Xeon).", "r²SCAN saddle search and single point, in our DFT code, 6 runs (154 atoms): 262 to 625 s each on 8 vCPUs (AMD EPYC, Intel Xeon).", "single points in HSE06, DD-PBE0, HISS, with the search for lower states, in our DFT code, 7 runs (154 atoms): 35 to 46 s each on one H100.", "HSE06 saddle search and single point, in our DFT code (154 atoms): 722 s on 16 vCPUs (AMD EPYC).", "r²SCAN relaxation and single point, in our DFT code, 4 runs (154 atoms): 168 to 564 s each on 8 vCPUs (AMD EPYC, Intel Xeon).", "HSE06 relaxation and single point, in our DFT code, 4 runs (154 atoms): 19 to 27 s each on one H100.", "the whole cell's rough r²SCAN force constants, by finite differences, in our DFT code, 6 runs (154 atoms): 144 to 174 s each on one H100.", "HSE06 saddle search and single point, in our DFT code, 3 runs (154 atoms): 27 to 35 s each on one H100.", "single points in HSE06, DD-PBE0, HISS, with the search for lower states, in our DFT code (154 atoms): 1,462 s on 32 vCPUs (AMD EPYC)."]}